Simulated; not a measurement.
{"material": "F-43m InSb(110) on Pnma LaRhO₃(001)", "family": "junctions of semiconductors and insulators", "design": {"substrate": "LaRhO3", "film": "InSb", "fit": 1}, "method": "One abrupt interface between two stoichiometric slabs in vacuum, at 0 K, with the film strained to the substrate. Indices are on the axes of each space group's standard setting. Each crystal was relaxed beforehand in r²SCAN+rVV10 in VASP. The learned potential PET-MAD ranked its faces and endings, and with D3 chose the arrangement, and but for magnetic metals and some other magnets set the film's thinning and inner displacements and each slab's far face, which DFT holds as they are. r²SCAN+rVV10 in our DFT code (PAW, 480 eV, dipole correction) relaxed up to 6 Å on each side of the interface, and the same atoms of each slab alone, for up to three pairs of endings. The values are those of the pair with the highest work of separation less the cost of its two cuts, which is the potential's less what the bare slabs gain in DFT. Band edges are those of the unstrained bulk crystals in HSE06, plus any spin–orbit shift from r²SCAN in VASP, lined up by the atoms' potentials in each slab's middle, and followed to the interface along any field there.", "check_against_measurements": {"summary": "The valence offsets were compared with published measurements on 103 pairs, whatever face was measured, and the conduction offsets on 40, many of them derived from measured gaps. They were 0.91 and 0.93 eV off (root mean square). Half of the valence offsets were within 0.38 eV, but 19 missed by over 1 eV, and the worst by 3.9 eV. Sorted afterwards, those with a face that is said to be made neutral by a partly filled plane, or with a warning of a field, did no better than predicting no change, and those with a gap of over 6 eV were about 1.2 eV off. The work and the dipole are unchecked. About a fifth of the library was added after this comparison: most of its magnets, ordered alloys and semimetals, every crystal of over 24 atoms, and those with Pr, Nd or a noble gas.", "properties": {"valence offset": {"bar": "missed, with a mean error in a change of 0.92 eV, against a bar of 0.35 and 1.76 for predicting no change", "least_change_taken_as_resolved": "0.95 eV"}, "conduction offset": {"bar": "missed, with a mean error in a change of 0.70 eV, against a bar of 0.35 and 1.42 for predicting no change", "least_change_taken_as_resolved": "0.95 eV"}}}, "known_limit": "Our DFT code often warns that a k-mesh, which is shifted off Γ, lacks the crystal's symmetry. For 107 bulk crystals with that warning, the HSE06 gaps were within 0.1 eV of VASP's. Its effect on the slabs is untested.", "warnings": ["Nothing tests how far the two crystals would react in time, or whether this interface could be grown. Other faces, endings or oxygen contents can give very different values."], "caution": "Some of these results are doubtful; see the notes after them.", "substrate": {"formula": "LaRhO3", "space_group": "Pnma", "lattice_lengths_A": [5.721, 7.881, 5.514], "face": "(001)", "cells_in_the_ending": 1, "outer_planes_before_relaxing": "O₂, O at 0.5 Å, La₂Rh₂ at 1.1 Å, O at 1.6 Å", "on_the_relaxed_bare_face": "each element's outermost atom lies at a depth of 0.0 Å for O, 0.8 Å for La and 1.0 Å for Rh", "hse06_gap_eV": 2.15, "r2scan_rvv10_gap_without_spin_orbit_coupling_eV": 0.87, "spin_orbit_coupling_included": true, "bare_ionisation_energy_eV": 5.55, "bare_electron_affinity_eV": 3.4}, "film": {"formula": "InSb", "space_group": "F-43m", "lattice_lengths_A": [6.528, 6.528, 6.528], "face": "(110)", "cells_in_the_ending": 1, "outer_planes_before_relaxing": "InSb, InSb at 2.3 Å", "on_the_relaxed_bare_face": "each element's outermost atom lies at a depth of 0.0 Å for Sb and 0.8 Å for In", "note": "The lattice lengths are the unstrained crystal's, and the bare levels the strained film's.", "hse06_gap_eV": 0.09, "r2scan_rvv10_gap_without_spin_orbit_coupling_eV": 0.09, "spin_orbit_coupling_included": true, "bare_ionisation_energy_eV": 4.58, "bare_electron_affinity_eV": 4.49}, "fit": "3 cells of InSb(110) on 2 of LaRhO₃(001), with [1-1-2] along [010], in 90.2 Å² and 220 atoms; the film is strained by +1.2% and −1.4% in the plane and +0.3% along its normal", "values": {"valence_offset_eV": 0.7, "conduction_offset_eV": -1.35, "work_of_separation_J_per_m2": 1.2, "shortest_distance_across_A": 2.03, "interface_dipole_eV": -0.27, "alignment": "straddling (type I), with the lower conduction edge in InSb and the higher valence edge in InSb"}, "standard_errors": {"valence_offset_eV": 0.2, "conduction_offset_eV": 0.2, "interface_dipole_eV": 0.2}, "definitions": {"valence_offset_eV": "The film's valence edge less the substrate's.", "conduction_offset_eV": "The film's conduction edge less the substrate's.", "work_of_separation_J_per_m2": "The energy to part the interface into two relaxed slabs, with the film still strained.", "shortest_distance_across_A": "The shortest distance between an atom of the substrate and one of the film.", "interface_dipole_eV": "How far joining raises the film's levels against the substrate's, from where a common vacuum level puts them.", "standard_errors": "Rough allowances for tied endings, a field in a slab, charge in r²SCAN's bands or a semimetal's gap on the k-mesh. They aren't statistical, and leave out the method's own error."}, "search": ["the learned potential PET-MAD, with D3's dispersion, relaxed 32 placings, and has a work of separation of 1.26 J/m² for this one", "LaRhO₃ ends, before relaxing and in one cell of its face, in O₂, O at 0.5 Å, La₂Rh₂ at 1.1 Å, O at 1.6 Å", "InSb ends, before relaxing and in one cell of its face, in InSb, InSb at 2.3 Å"], "other_endings": [], "bonding": "shortest distance across 2.03 Å (Sb–O, the film's atom first); contacts within 1.17 times their covalent radii and 0.7 Å of both atoms' shortest: Sb–O 1.1 per nm² at 2.03 Å, In–O 3.3 per nm² at 2.06–2.26 Å, In–Rh 2.2 per nm² at 2.52–2.65 Å, Sb–Rh 2.2 per nm² at 2.58–2.67 Å", "structure": {"cell_A": [[0.0, 7.881, 0.0], [-11.442, 0.0, 0.0], [0.0, 0.0, 57.6]], "symbols": "O O O La Rh Rh La O O O O O O La Rh Rh La O O O O O O La Rh Rh La O O O O O O La Rh Rh La O O O O O O La Rh Rh La O O O O O O La Rh Rh La O O O O O O La Rh Rh La O O O O O O La Rh Rh La O O O O O O La Rh Rh La O O O O O O La Rh Rh La O O O O O O La Rh Rh La O O O O O O La Rh Rh La O O O O O O La Rh Rh La O O O O O O La Rh Rh La O O O O O O La Rh Rh La O O O O O O La Rh Rh La O O O In Sb In Sb In Sb In Sb In Sb In Sb In Sb In Sb In Sb In Sb In Sb In Sb In Sb In Sb In Sb In Sb In Sb In Sb In Sb In Sb In Sb In Sb In Sb In Sb In Sb In Sb In Sb In Sb In Sb In Sb", "substrate_atoms": 160, "positions_from_the_learned_potential_A": [[-4.74, 4.11, 6.87], [-4.74, 7.74, 6.87], [-2.99, 1.98, 7.39], [-0.18, 5.93, 7.67], [-3.04, 0.03, 7.89], [-3.04, 3.93, 7.89], [-5.44, 1.98, 7.69], [-2.65, 5.92, 8.09], [-1.18, 3.58, 8.85], [-1.17, 0.38, 8.84], [-4.0, 3.55, 9.58], [-3.97, 0.35, 9.6], [-5.55, 5.91, 9.97], [-2.46, 1.97, 10.44], [-5.73, 0.0, 10.52], [-5.73, 3.94, 10.52], [-3.16, 5.91, 10.57], [-0.13, 1.97, 11.08], [-1.72, 4.34, 11.61], [-1.71, 7.48, 11.62], [-4.57, 4.33, 12.21], [-4.57, 7.49, 12.21], [-2.99, 1.97, 12.75], [-0.35, 5.91, 13.21], [-2.86, 0.0, 13.29], [-2.86, 3.94, 13.29], [-5.37, 1.97, 13.37], [-2.73, 5.91, 13.83], [-1.15, 3.55, 14.37], [-1.15, 0.39, 14.37], [-4.01, 3.55, 14.97], [-4.01, 0.39, 14.97], [-5.59, 5.91, 15.51], [-2.51, 1.97, 15.96], [-5.72, 0.0, 16.05], [-5.72, 3.94, 16.05], [-3.21, 5.91, 16.13], [-0.13, 1.97, 16.58], [-1.71, 4.33, 17.12], [-1.71, 7.49, 17.12], [-4.57, 4.33, 17.73], [-4.57, 7.49, 17.73], [-2.99, 1.97, 18.27], [-0.35, 5.91, 18.72], [-2.86, 0.0, 18.8], [-2.86, 3.94, 18.8], [-5.37, 1.97, 18.89], [-2.73, 5.91, 19.34], [-1.15, 3.55, 19.88], [-1.15, 0.39, 19.88], [-4.01, 3.55, 20.48], [-4.01, 0.39, 20.48], [-5.59, 5.91, 21.02], [-2.51, 1.97, 21.48], [-5.72, 0.0, 21.56], [-5.72, 3.94, 21.56], [-3.21, 5.91, 21.64], [-0.13, 1.97, 22.1], [-1.71, 4.33, 22.64], [-1.71, 7.49, 22.64], [-4.62, 4.34, 23.24], [-4.58, 7.49, 23.24], [-3.04, 1.98, 23.75], [-0.31, 5.91, 24.25], [-2.84, 0.03, 24.3], [-2.87, 3.94, 24.27], [-5.37, 1.98, 24.48], [-2.69, 5.93, 24.8], [-1.16, 3.56, 25.27], [-1.12, 0.39, 25.35], [-3.94, 3.6, 26.04], [-3.93, 0.48, 26.0], [-5.3, 5.9, 26.65], [-2.32, 2.07, 26.93], [-5.55, 7.83, 27.19], [-5.62, 3.93, 27.21], [-2.91, 5.94, 27.07], [-0.1, 2.0, 27.68], [-1.61, 4.28, 28.25], [-2.01, 7.83, 28.2], [-10.46, 4.11, 6.87], [-10.46, 7.74, 6.87], [-8.71, 1.98, 7.39], [-5.9, 5.93, 7.67], [-8.76, 0.03, 7.89], [-8.76, 3.93, 7.89], [-11.16, 1.98, 7.69], [-8.37, 5.92, 8.09], [-6.9, 3.58, 8.85], [-6.89, 0.38, 8.84], [-9.72, 3.55, 9.58], [-9.69, 0.35, 9.6], [-11.27, 5.91, 9.97], [-8.18, 1.97, 10.44], [-0.01, 0.0, 10.52], [-0.01, 3.94, 10.52], [-8.88, 5.91, 10.57], [-5.85, 1.97, 11.08], [-7.44, 4.34, 11.61], [-7.43, 7.48, 11.62], [-10.3, 4.33, 12.21], [-10.3, 7.49, 12.21], [-8.71, 1.97, 12.75], [-6.07, 5.91, 13.21], [-8.58, 0.0, 13.29], [-8.58, 3.94, 13.29], [-11.09, 1.97, 13.37], [-8.45, 5.91, 13.83], [-6.87, 3.55, 14.37], [-6.87, 0.39, 14.37], [-9.73, 3.55, 14.97], [-9.73, 0.39, 14.97], [-11.31, 5.91, 15.51], [-8.23, 1.97, 15.96], [0.0, 0.0, 16.05], [0.0, 3.94, 16.05], [-8.93, 5.91, 16.13], [-5.85, 1.97, 16.58], [-7.44, 4.33, 17.12], [-7.44, 7.49, 17.12], [-10.3, 4.33, 17.73], [-10.3, 7.49, 17.73], [-8.71, 1.97, 18.27], [-6.07, 5.91, 18.72], [-8.58, 0.0, 18.8], [-8.58, 3.94, 18.8], [-11.09, 1.97, 18.89], [-8.45, 5.91, 19.34], [-6.87, 3.55, 19.88], [-6.87, 0.39, 19.88], [-9.73, 3.55, 20.48], [-9.73, 0.39, 20.48], [-11.31, 5.91, 21.02], [-8.23, 1.97, 21.48], [0.0, 0.0, 21.56], [0.0, 3.94, 21.56], [-8.93, 5.91, 21.64], [-5.85, 1.97, 22.1], [-7.44, 4.33, 22.64], [-7.44, 7.49, 22.64], [-10.29, 4.32, 23.24], [-10.31, 7.49, 23.23], [-8.71, 1.95, 23.8], [-5.99, 5.92, 24.34], [-8.57, 7.85, 24.31], [-8.54, 3.92, 24.31], [-11.07, 1.96, 24.41], [-8.4, 5.89, 24.85], [-6.87, 3.59, 25.42], [-6.86, 0.32, 25.37], [-9.64, 3.55, 26.04], [-9.71, 0.22, 26.11], [-11.28, 5.91, 26.59], [-8.21, 1.84, 26.9], [-0.06, 7.88, 27.23], [-11.33, 3.96, 27.13], [-8.85, 5.79, 27.09], [-5.98, 1.93, 27.52], [-7.45, 3.94, 28.34], [-7.37, 7.43, 28.04], [-0.82, 1.07, 49.92], [-3.5, 0.87, 50.73], [-0.52, 4.58, 48.22], [-10.99, 7.23, 48.13], [-0.54, 0.68, 45.85], [-3.38, 0.7, 45.85], [-0.54, 4.62, 43.53], [-11.01, 7.26, 43.53], [-0.54, 0.68, 41.22], [-3.38, 0.7, 41.22], [-0.54, 4.62, 38.9], [-11.01, 7.26, 38.9], [-0.54, 0.68, 36.59], [-3.38, 0.7, 36.59], [-0.54, 4.62, 34.27], [-11.01, 7.26, 34.27], [-0.51, 0.54, 31.86], [-3.32, 0.37, 32.0], [-11.4, 4.6, 29.61], [-10.65, 7.38, 29.58], [-8.44, 3.7, 49.92], [-11.13, 3.5, 50.73], [-8.14, 7.2, 48.22], [-7.17, 1.97, 48.13], [-8.17, 3.31, 45.85], [-11.01, 3.32, 45.85], [-8.17, 7.25, 43.53], [-7.2, 2.01, 43.53], [-8.17, 3.31, 41.22], [-11.01, 3.32, 41.22], [-8.17, 7.25, 38.9], [-7.2, 2.01, 38.9], [-8.17, 3.31, 36.59], [-11.01, 3.32, 36.59], [-8.17, 7.25, 34.27], [-7.2, 2.01, 34.27], [-8.3, 3.67, 32.24], [-11.07, 3.24, 32.0], [-7.83, 0.0, 30.0], [-6.96, 2.81, 29.94], [-4.63, 6.32, 49.92], [-7.31, 6.13, 50.73], [-4.33, 1.95, 48.22], [-3.36, 4.6, 48.13], [-4.36, 5.93, 45.85], [-7.2, 5.95, 45.85], [-4.36, 1.99, 43.53], [-3.38, 4.64, 43.53], [-4.36, 5.93, 41.22], [-7.2, 5.95, 41.22], [-4.36, 1.99, 38.9], [-3.38, 4.64, 38.9], [-4.36, 5.93, 36.59], [-7.2, 5.95, 36.59], [-4.36, 1.99, 34.27], [-3.38, 4.64, 34.27], [-4.2, 5.53, 31.73], [-6.99, 6.15, 32.03], [-3.97, 0.42, 29.27], [-4.26, 3.56, 29.46]], "relaxed_positions_A": [[-4.74, 4.11, 6.87], [-4.74, 7.74, 6.87], [-2.99, 1.98, 7.39], [-0.18, 5.93, 7.67], [-3.04, 0.03, 7.89], [-3.04, 3.93, 7.89], [-5.44, 1.98, 7.69], [-2.65, 5.92, 8.09], [-1.18, 3.58, 8.85], [-1.17, 0.38, 8.84], [-4.0, 3.55, 9.58], [-3.97, 0.35, 9.6], [-5.55, 5.91, 9.97], [-2.46, 1.97, 10.44], [-5.73, 0.0, 10.52], [-5.73, 3.94, 10.52], [-3.16, 5.91, 10.57], [-0.13, 1.97, 11.08], [-1.72, 4.34, 11.61], [-1.71, 7.48, 11.62], [-4.57, 4.33, 12.21], [-4.57, 7.49, 12.21], [-2.99, 1.97, 12.75], [-0.35, 5.91, 13.21], [-2.86, 0.0, 13.29], [-2.86, 3.94, 13.29], [-5.37, 1.97, 13.37], [-2.73, 5.91, 13.83], [-1.15, 3.55, 14.37], [-1.15, 0.39, 14.37], [-4.01, 3.55, 14.97], [-4.01, 0.39, 14.97], [-5.59, 5.91, 15.51], [-2.51, 1.97, 15.96], [-5.72, 0.0, 16.05], [-5.72, 3.94, 16.05], [-3.21, 5.91, 16.13], [-0.13, 1.97, 16.58], [-1.71, 4.33, 17.12], [-1.71, 7.49, 17.12], [-4.57, 4.33, 17.73], [-4.57, 7.49, 17.73], [-2.99, 1.97, 18.27], [-0.35, 5.91, 18.72], [-2.86, 0.0, 18.8], [-2.86, 3.94, 18.8], [-5.37, 1.97, 18.89], [-2.73, 5.91, 19.34], [-1.15, 3.55, 19.88], [-1.15, 0.39, 19.88], [-4.01, 3.55, 20.48], [-4.01, 0.39, 20.48], [-5.59, 5.91, 21.02], [-2.51, 1.97, 21.48], [-5.72, 0.0, 21.56], [-5.72, 3.94, 21.56], [-3.21, 5.91, 21.64], [-0.13, 1.97, 22.1], [-1.71, 4.33, 22.64], [-1.71, 7.49, 22.64], [-4.61, 4.34, 23.24], [-4.58, 7.5, 23.24], [-3.02, 1.98, 23.77], [-0.31, 5.9, 24.24], [-2.85, 0.03, 24.3], [-2.87, 3.94, 24.27], [-5.38, 1.98, 24.45], [-2.69, 5.92, 24.76], [-1.17, 3.57, 25.28], [-1.15, 0.37, 25.37], [-3.97, 3.61, 26.02], [-3.98, 0.49, 25.98], [-5.32, 5.9, 26.65], [-2.36, 2.06, 26.89], [-5.58, 7.84, 27.2], [-5.63, 3.94, 27.24], [-2.9, 5.93, 27.04], [-0.17, 1.98, 27.63], [-1.64, 4.3, 28.29], [-2.05, 7.81, 28.22], [-10.46, 4.11, 6.87], [-10.46, 7.74, 6.87], [-8.71, 1.98, 7.39], [-5.9, 5.93, 7.67], [-8.76, 0.03, 7.89], [-8.76, 3.93, 7.89], [-11.16, 1.98, 7.69], [-8.37, 5.92, 8.09], [-6.9, 3.58, 8.85], [-6.89, 0.38, 8.84], [-9.72, 3.55, 9.58], [-9.69, 0.35, 9.6], [-11.27, 5.91, 9.97], [-8.18, 1.97, 10.44], [-0.01, 0.0, 10.52], [-0.01, 3.94, 10.52], [-8.88, 5.91, 10.57], [-5.85, 1.97, 11.08], [-7.44, 4.34, 11.61], [-7.43, 7.48, 11.62], [-10.3, 4.33, 12.21], [-10.3, 7.49, 12.21], [-8.71, 1.97, 12.75], [-6.07, 5.91, 13.21], [-8.58, 0.0, 13.29], [-8.58, 3.94, 13.29], [-11.09, 1.97, 13.37], [-8.45, 5.91, 13.83], [-6.87, 3.55, 14.37], [-6.87, 0.39, 14.37], [-9.73, 3.55, 14.97], [-9.73, 0.39, 14.97], [-11.31, 5.91, 15.51], [-8.23, 1.97, 15.96], [0.0, 0.0, 16.05], [0.0, 3.94, 16.05], [-8.93, 5.91, 16.13], [-5.85, 1.97, 16.58], [-7.44, 4.33, 17.12], [-7.44, 7.49, 17.12], [-10.3, 4.33, 17.73], [-10.3, 7.49, 17.73], [-8.71, 1.97, 18.27], [-6.07, 5.91, 18.72], [-8.58, 0.0, 18.8], [-8.58, 3.94, 18.8], [-11.09, 1.97, 18.89], [-8.45, 5.91, 19.34], [-6.87, 3.55, 19.88], [-6.87, 0.39, 19.88], [-9.73, 3.55, 20.48], [-9.73, 0.39, 20.48], [-11.31, 5.91, 21.02], [-8.23, 1.97, 21.48], [0.0, 0.0, 21.56], [0.0, 3.94, 21.56], [-8.93, 5.91, 21.64], [-5.85, 1.97, 22.1], [-7.44, 4.33, 22.64], [-7.44, 7.49, 22.64], [-10.27, 4.31, 23.23], [-10.29, 7.49, 23.23], [-8.7, 1.94, 23.82], [-5.99, 5.92, 24.34], [-8.56, 7.85, 24.32], [-8.54, 3.93, 24.31], [-11.08, 1.95, 24.41], [-8.41, 5.89, 24.85], [-6.87, 3.6, 25.45], [-6.86, 0.32, 25.39], [-9.65, 3.55, 26.03], [-9.75, 0.22, 26.1], [-11.35, 5.92, 26.58], [-8.24, 1.84, 26.86], [-0.1, 7.86, 27.25], [-11.38, 3.96, 27.12], [-8.88, 5.77, 27.08], [-6.0, 1.95, 27.57], [-7.42, 3.96, 28.37], [-7.41, 7.41, 28.03], [-0.84, 1.05, 49.91], [-3.52, 0.86, 50.72], [-0.54, 4.56, 48.21], [-11.01, 7.21, 48.13], [-0.57, 0.66, 45.84], [-3.41, 0.68, 45.84], [-0.57, 4.6, 43.53], [-11.04, 7.25, 43.53], [-0.57, 0.66, 41.21], [-3.41, 0.68, 41.21], [-0.57, 4.6, 38.9], [-11.04, 7.25, 38.9], [-0.57, 0.66, 36.58], [-3.41, 0.68, 36.58], [-0.57, 4.6, 34.27], [-11.04, 7.25, 34.27], [-0.55, 0.56, 31.87], [-3.36, 0.36, 32.02], [-11.33, 4.59, 29.56], [-10.68, 7.41, 29.63], [-8.47, 3.68, 49.91], [-11.15, 3.48, 50.72], [-8.17, 7.19, 48.21], [-7.2, 1.95, 48.13], [-8.2, 3.29, 45.84], [-11.04, 3.31, 45.84], [-8.2, 7.23, 43.53], [-7.22, 1.99, 43.53], [-8.2, 3.29, 41.21], [-11.04, 3.31, 41.21], [-8.2, 7.23, 38.9], [-7.22, 1.99, 38.9], [-8.2, 3.29, 36.58], [-11.04, 3.31, 36.58], [-8.2, 7.23, 34.27], [-7.22, 1.99, 34.27], [-8.36, 3.6, 32.18], [-11.14, 3.26, 31.99], [-7.86, -0.02, 30.0], [-6.92, 2.75, 29.91], [-4.66, 6.31, 49.91], [-7.34, 6.11, 50.72], [-4.36, 1.93, 48.21], [-3.39, 4.58, 48.13], [-4.38, 5.92, 45.84], [-7.22, 5.93, 45.84], [-4.38, 1.98, 43.53], [-3.41, 4.62, 43.53], [-4.38, 5.92, 41.21], [-7.22, 5.93, 41.21], [-4.38, 1.98, 38.9], [-3.41, 4.62, 38.9], [-4.38, 5.92, 36.58], [-7.22, 5.93, 36.58], [-4.38, 1.98, 34.27], [-3.41, 4.62, 34.27], [-4.29, 5.54, 31.76], [-7.07, 6.1, 32.03], [-3.99, 0.4, 29.28], [-4.24, 3.59, 29.49]], "largest_force_eV_per_A": 0.048}, "notes_on_the_results": {"warnings": ["r²SCAN inverts InSb's bands, at least with spin–orbit coupling, so its shifts are those of its p and s levels at Γ, which were told apart once beforehand. Its edges are less sure for that.", "In r²SCAN's narrower gaps the two crystals' bands overlap, so charge that passes between them may make the offsets too small.", "The joined cell has rearranged, moving an atom of In in InSb by 1.7 Å, and another search could end elsewhere."]}, "run_times": ["structure search with the learned potential PET-MAD and D3 (220 atoms): 524 s on 16 vCPUs (AMD EPYC).", "r²SCAN+rVV10 potentials and edges of a bulk crystal in our DFT code, 2 runs (2 to 20 atoms): 5 to 6 s each on 16 vCPUs (AMD EPYC).", "HSE06 band edges of a bulk crystal in our DFT code (20 atoms): 7 s on 60 vCPUs (AMD EPYC).", "HSE06 band edges of a bulk crystal in our DFT code (2 atoms): 6 s on 16 vCPUs (AMD EPYC).", "r²SCAN+rVV10 relaxation of a slab in our DFT code, 3 runs (60 to 220 atoms): 98 to 2,013 s each on 16 vCPUs (AMD EPYC, Intel Xeon).", "r²SCAN+rVV10 single point of a slab in our DFT code, 3 runs (60 to 220 atoms): 59 to 634 s each on 16 vCPUs (Intel Xeon)."]}